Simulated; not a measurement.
{"series": "The size of W on a site of Hf in crystals with a gap, at the charge 0", "what_changes": "the host", "about": "These values are gathered from the members' own records, and the series may have further members that aren't given here. A pair of members is compared in the methods that have both. The methods disagree on it if two put it in opposite orders, each by more than any stated margin, and it's otherwise too close to tell if one is within that margin. Signs are counted likewise. A percentage is null where the mean size is within the margin. Agreement between methods doesn't show that they're right.", "quantities": [{"quantity": "the relaxation volume, in Å³", "methods_and_checks": ["Plane-wave PAW DFT, from supercells' stresses, with each method on its own lattice. Against measurements, and as a share of their mean size, HSE06 missed the volumes of 12 dopants in Si, Ge, GaAs and diamond by 20% on average, the pressure shifts of 16 levels in Si, Ge, GaAs and InP by 19%, and the traceless dipoles of 6 defects in Si and diamond by 26%, with every clear sign right. Most of those levels' shifts are largely the band's own. No other host was checked, and so no oxide or nitride."], "members": [{"member": "monoclinic HfO2", "HSE06": -2.8, "DD-r²SCAN": -2.4, "r²SCAN": -2.4}, {"member": "polar Hf0.5Zr0.5O2 with its cations ordered", "HSE06": -2.6, "DD-r²SCAN": -2.3, "r²SCAN": -2.3}, {"member": "polar orthorhombic HfO2", "HSE06": -2.5, "DD-r²SCAN": -2.2, "r²SCAN": -2.2}], "agreement": {"margin": 0.7, "all methods": {"on_each_member's_sign": {"agree": 3, "disagree": 0}, "on_each_pair's_order": {"agree": 0, "disagree": 0, "too_close_to_tell": 3}}, "DD-r²SCAN against HSE06": {"on_each_member's_sign": {"agree": 3, "disagree": 0}, "on_each_pair's_order": {"agree": 0, "disagree": 0, "too_close_to_tell": 3}, "mean_difference": 0.333, "mean_absolute_difference_as_percent_of_the_mean_size": 12.7, "mean_absolute_difference_in_changes_between_members_as_percent_of_their_mean_size": null}, "r²SCAN against HSE06": {"on_each_member's_sign": {"agree": 3, "disagree": 0}, "on_each_pair's_order": {"agree": 0, "disagree": 0, "too_close_to_tell": 3}, "mean_difference": 0.333, "mean_absolute_difference_as_percent_of_the_mean_size": 12.7, "mean_absolute_difference_in_changes_between_members_as_percent_of_their_mean_size": null}}}]}